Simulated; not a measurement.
{"formula": "Nb5AlAs2", "space_group": "I4/mcm", "property": "plasma frequency and Fermi velocity", "method": {"name": "r²SCAN", "program": "The DFT code and BoltzTraP2 26.3.1", "known_error": "In our tests on 28 metals, its plasma frequencies missed the measured ones by 13% in the median and were mostly too high, most of all in the magnets Fe and FeSn, at 1.7 and 2.6 times the measured."}, "notes": ["BoltzTraP2 interpolated the bands from 1380 irreducible k-points. The sums over the Fermi surface are at 300 K, without spin–orbit coupling. The plasma frequency is Drude's, unscreened. All electrons are taken to have one mean free path λ, which isn't calculated. Correlations that make electrons heavier are left out."], "structure": {"cell": {"a": 10.148, "c": 5.174}, "sites": [["Nb", "4b", 0, 0.5, 0.25], ["Nb", "16k", 0.0762, 0.2234, 0], ["Al", "4a", 0, 0, 0.25], ["As", "8h", 0.1657, 0.6657, 0]], "relaxed_in": "r²SCAN", "starting_structure": "a guess, made by putting other elements into another crystal's structure, and relaxing or resizing it with learned potentials"}, "values": {"plasma_frequency_eV": 3.08, "rms_fermi_velocity_1e5_m_per_s": 3.63, "resistivity_times_mean_free_path_1e-16_ohm_m2": 20.8, "lowest_plasma_frequency_eV": 2.79, "highest_plasma_frequency_eV": 3.58, "resistivity_times_mean_free_path_along_best_axis_1e-16_ohm_m2": 16.5, "resistivity_times_mean_free_path_along_worst_axis_1e-16_ohm_m2": 24.0}, "ground_state": {"method": "r²SCAN", "program": "dft", "energy_above_hull_meV_per_atom": 0, "magnetic_order": "none"}, "notes_on_the_results": {"notes": ["The plasma frequency is 2.79 eV in the ab plane and 3.58 along c, with a root mean square of 3.08. On their own k-mesh, these sums have 0.46 states per eV and atom at the Fermi level.", "The resistivity times λ is 24.0 × 10⁻¹⁶ Ω m² in the ab plane and 16.5 along c, with a harmonic mean of 20.8."]}, "run_times": {"this_property": ["r²SCAN single point with band energies, 10 runs (16 atoms, 160 k-points): from 10 s (bands at 42 k-points) to 42 s (bands at 320 k-points) on 16 vCPUs (AMD EPYC), summing to 5.1 min.", "BoltzTraP2, band interpolation and Boltzmann transport, 5 runs (16 atoms, 8 bands): from 3 s (42 irreducible k-points) to 20 s (1,380 irreducible k-points) on 4 vCPUs (AMD EPYC), summing to 36 s.", "Together these used 84 vCPU-minutes."]}}